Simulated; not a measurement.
{"series": "Ordered monolayers: Ge–H* + R–C≡CH → Ge–CH=CHR*; Ge(111), with one H on each top Ge atom; 4.81 molecules per nm²", "what_changes": "the tail", "about": "These values are gathered from the members' own records, and the series may have further members that aren't given here. A pair of members is compared in the methods that have both. The methods disagree on it if two put it in opposite orders, each by more than any stated margin, and it's otherwise too close to tell if one is within that margin. Signs are counted likewise. A percentage is null where the mean size is within the margin. Agreement between methods doesn't show that they're right.", "quantities": [{"quantity": "the energy of the equation, per molecule, in eV", "methods_and_checks": ["Plane-wave PAW DFT in VASP 6.6.1, at 0 K with no vibrations. rev-vdW-DF2 relaxed the structures, and r²SCAN+rVV10, optB88-vdW and BEEF-vdW are single points on those. These calculations missed our marks against measured monolayers, as their changes of work function are off by 69 to 87%, mostly too negative, and their energies are unchecked. A second, harder search of 55 random layers found a packing over 0.1 eV lower for 3 of them, by up to 0.3 eV (16%). It moved their changes of work function, which depend strongly on the packing, by about 0.14 eV (12%) on average, and by up to 1.6 eV."], "members": [{"member": "R = butyl", "rev-vdW-DF2": -2.21, "r²SCAN+rVV10": -2.33, "optB88-vdW": -2.37, "BEEF-vdW": -1.98}, {"member": "R = phenyl", "rev-vdW-DF2": -2.21, "r²SCAN+rVV10": -2.36, "optB88-vdW": -2.37, "BEEF-vdW": -1.88}, {"member": "R = octyl", "rev-vdW-DF2": -2.56, "r²SCAN+rVV10": -2.68, "optB88-vdW": -2.86, "BEEF-vdW": -2.26}, {"member": "R = dodecyl", "rev-vdW-DF2": -2.92, "r²SCAN+rVV10": -3.06, "optB88-vdW": -3.35, "BEEF-vdW": -2.49}, {"member": "R = octadecyl", "rev-vdW-DF2": -3.47, "r²SCAN+rVV10": -3.59, "optB88-vdW": -4.12, "BEEF-vdW": -2.94}], "agreement": {"margin": 0.1, "all methods": {"on_each_member's_sign": {"agree": 5, "disagree": 0}, "on_each_pair's_order": {"agree": 9, "disagree": 0, "too_close_to_tell": 1}}, "r²SCAN+rVV10 against rev-vdW-DF2": {"on_each_member's_sign": {"agree": 5, "disagree": 0}, "on_each_pair's_order": {"agree": 9, "disagree": 0, "too_close_to_tell": 1}, "mean_difference": -0.13, "mean_absolute_difference_as_percent_of_the_mean_size": 4.9, "mean_absolute_difference_in_changes_between_members_as_percent_of_their_mean_size": 2.5}, "optB88-vdW against rev-vdW-DF2": {"on_each_member's_sign": {"agree": 5, "disagree": 0}, "on_each_pair's_order": {"agree": 9, "disagree": 0, "too_close_to_tell": 1}, "mean_difference": -0.34, "mean_absolute_difference_as_percent_of_the_mean_size": 12.7, "mean_absolute_difference_in_changes_between_members_as_percent_of_their_mean_size": 38.7}, "BEEF-vdW against rev-vdW-DF2": {"on_each_member's_sign": {"agree": 5, "disagree": 0}, "on_each_pair's_order": {"agree": 9, "disagree": 0, "too_close_to_tell": 1}, "mean_difference": 0.364, "mean_absolute_difference_as_percent_of_the_mean_size": 13.6, "mean_absolute_difference_in_changes_between_members_as_percent_of_their_mean_size": 22.6}}}, {"quantity": "the change of work function, in eV", "methods_and_checks": ["Plane-wave PAW DFT in VASP 6.6.1, at 0 K with no vibrations. rev-vdW-DF2 relaxed the structures, and r²SCAN+rVV10, optB88-vdW and BEEF-vdW are single points on those. These calculations missed our marks against measured monolayers, as their changes of work function are off by 69 to 87%, mostly too negative, and their energies are unchecked. A second, harder search of 55 random layers found a packing over 0.1 eV lower for 3 of them, by up to 0.3 eV (16%). It moved their changes of work function, which depend strongly on the packing, by about 0.14 eV (12%) on average, and by up to 1.6 eV."], "members": [{"member": "R = butyl", "rev-vdW-DF2": -1.07, "r²SCAN+rVV10": -1.09, "optB88-vdW": -1.08, "BEEF-vdW": -1.07}, {"member": "R = phenyl", "rev-vdW-DF2": -1.0, "r²SCAN+rVV10": -1.02, "optB88-vdW": -1.01, "BEEF-vdW": -1.02}, {"member": "R = octyl", "rev-vdW-DF2": -1.07, "r²SCAN+rVV10": -1.09, "optB88-vdW": -1.08, "BEEF-vdW": -1.07}, {"member": "R = dodecyl", "rev-vdW-DF2": -1.09, "r²SCAN+rVV10": -1.1, "optB88-vdW": -1.1, "BEEF-vdW": -1.1}, {"member": "R = octadecyl", "rev-vdW-DF2": -1.09, "r²SCAN+rVV10": -1.11, "optB88-vdW": -1.09, "BEEF-vdW": -1.09}], "agreement": {"margin": 0.3, "all methods": {"on_each_member's_sign": {"agree": 5, "disagree": 0}, "on_each_pair's_order": {"agree": 0, "disagree": 0, "too_close_to_tell": 10}}, "r²SCAN+rVV10 against rev-vdW-DF2": {"on_each_member's_sign": {"agree": 5, "disagree": 0}, "on_each_pair's_order": {"agree": 0, "disagree": 0, "too_close_to_tell": 10}, "mean_difference": -0.018, "mean_absolute_difference_as_percent_of_the_mean_size": 1.7, "mean_absolute_difference_in_changes_between_members_as_percent_of_their_mean_size": null}, "optB88-vdW against rev-vdW-DF2": {"on_each_member's_sign": {"agree": 5, "disagree": 0}, "on_each_pair's_order": {"agree": 0, "disagree": 0, "too_close_to_tell": 10}, "mean_difference": -0.008, "mean_absolute_difference_as_percent_of_the_mean_size": 0.8, "mean_absolute_difference_in_changes_between_members_as_percent_of_their_mean_size": null}, "BEEF-vdW against rev-vdW-DF2": {"on_each_member's_sign": {"agree": 5, "disagree": 0}, "on_each_pair's_order": {"agree": 0, "disagree": 0, "too_close_to_tell": 10}, "mean_difference": -0.006, "mean_absolute_difference_as_percent_of_the_mean_size": 0.6, "mean_absolute_difference_in_changes_between_members_as_percent_of_their_mean_size": null}}}]}